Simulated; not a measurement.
{"property": "how strain changes a point defect's energies", "host": "crystalline InGaZnO4 with Ga and Zn ordered", "formula": "InGaZnO4", "defect": "Al on a site of Zn paired with Li on a site of Zn", "symbol": "Al_Zn–Li_Zn", "method": "Plane-wave PAW DFT in our DFT code, in a supercell of 168 sites with one k-point away from Γ, Gaussian smearing of 0.01 eV and no symmetry, at 0 K and without vibrations, dispersion or spin–orbit coupling. Each charge starts from its own lowest site, structure and spin, which a search of many sites, rebonded shapes and random moves had found in r²SCAN and HSE06, without strain and with an older build. HSE06 relaxed the atoms to 0.005 eV/Å without strain, and to 0.01 at each strain of the series. DD-r²SCAN, r²SCAN and HSEsol each moved the atoms again, without strain. Each method has its own lattice and elastic constants, and its cutoff's middle is 510 eV in HSE06, 570 eV in DD-r²SCAN, 570 eV in r²SCAN and 570 eV in HSEsol. DD-r²SCAN is a dielectric-dependent global hybrid on r²SCAN, whose 24.7% of exact exchange is the inverse of r²SCAN's optical permittivity. Each relaxed cell was searched for lower electronic states, with an open shell's net spin held. A strained one starts from the unstrained structure and magnetic order, so another form may come lower under strain. Dipoles come from the stress less the perfect supercell's, averaged over the defect's own symmetry. Charged formation energies have Kumagai and Oba's correction, with r²SCAN's static permittivity and its slope in the strain. Their dipoles take the band edge's own slope, in place of the program's estimated offset.", "known_error": "Against measurements, and as a share of their mean size, HSE06 missed the volumes of 12 dopants in Si, Ge, GaAs and diamond by 20% on average, the pressure shifts of 16 levels in Si, Ge, GaAs and InP by 19%, and the traceless dipoles of 6 defects in Si and diamond by 26%, with every clear sign right. Most of those levels' shifts are largely the band's own. No other host was checked, and so no oxide or nitride.", "definitions": "Strain and stress are positive in tension. The conventional cell's a lies along x and its b in the plane of x and y, and tensors are listed as xx, yy, zz, yz, xz and xy. The elastic dipole is minus the formation energy's slope in the strain, with the atoms' chemical potentials fixed. The relaxation volume is that energy's slope in the pressure, where 1 Å³ is 6.24 meV/GPa. It's the crystal's change of volume at a fixed number of sites. An atom's listed neighbours are only its nearest, and may leave out bonds that are over about a tenth longer. A charged defect's values depend on where its electrons go, and have the Fermi level tied to the valence band's top unless they name the conduction band. Where a strain splits either edge, dipoles and slopes take its mean, while the series takes the highest valence state and the lowest conduction one. Under biaxial strain the crystal is a film on the named plane with a free face, and under uniaxial stress a bar along the named direction with free sides, both by linear elasticity. The values hold only for the printed form and its copies under the host's symmetry. Any form on an unlike site or along an unlike bond wasn't strained, though it can lie close in energy and have slopes of the other sign.", "notes": ["All the methods share a supercell and k-point that needn't have the host's symmetry. Where an unpaired electron has nearly equal orbitals to choose from, that can pick one or turn the dipole.", "r²SCAN has no value for the charge +1, since a carrier spread over the supercell."], "host_crystal": {"space_group": "P2/m", "a_b_c_Å": {"HSE06": [5.751, 3.292, 8.862], "DD-r²SCAN": [5.718, 3.272, 8.774], "r²SCAN": [5.758, 3.296, 8.828], "HSEsol": [5.709, 3.269, 8.758]}, "β_in_HSE06_degrees": 103.1, "volume_per_atom_Å3": {"HSE06": 11.67, "DD-r²SCAN": 11.42, "r²SCAN": 11.65, "HSEsol": 11.37}, "bulk_modulus_GPa": {"HSE06": 171, "DD-r²SCAN": 189, "r²SCAN": 176, "HSEsol": 187}, "elastic_constants_in_HSE06_GPa": {"C11": 278, "C12": 146, "C13": 133, "C15": 8, "C22": 283, "C23": 132, "C25": -10, "C33": 206, "C35": 2, "C44": 73, "C46": -11, "C55": 71, "C66": 66}, "band_gap_eV": {"HSE06": 3.03, "DD-r²SCAN": 4.2, "r²SCAN": 1.79, "HSEsol": 3.04}, "gap_under_pressure_meV_per_GPa": {"HSE06": 23.1, "DD-r²SCAN": 23.0, "r²SCAN": 19.7, "HSEsol": 22.7}, "dipole_to_add_per_unit_charge_for_the_conduction_band_in_HSE06_eV": [6.1, 8.3, 1.0, 0.0, 0.0, 0.0]}, "states": [{"charge": 1, "net_spin_μB": 1, "structure_in_HSE06": {"point_group_within_0.04_Å": "1", "in_words": "One Li has 4 O at 1.93 to 2.04 Å, and lies on a site of Zn, which in the perfect crystal has 5 neighbours at a mean 2.06 Å. One Al has 4 O at 1.80 to 1.89 Å and 1 O at 2.11 Å, and lies on a site of Zn, which in the perfect crystal has 5 neighbours at a mean 2.06 Å. The largest moments, in μB, are 0.79 on O.", "nearest_atoms_Å": ["Al 0.92 -0.05 1.31", "Li -0.93 0.05 -1.33", "O 1.86 -1.58 1.17", "O 1.86 1.48 1.17", "O -0.92 -0.10 1.12", "O 0.84 -0.04 3.20", "O -1.98 1.58 -0.82", "O -0.92 -0.06 -3.26", "O -2.01 -1.64 -1.15", "O 1.04 -0.04 -0.80"]}, "Bader_charges_and_volumes_in_HSE06": "Li +0.90 e and 3.0 Å³; Al +2.57 e and 3.5 Å³; the perfect host's Ga +1.99 e and 8.0 Å³; the perfect host's In +1.98 e and 11.6 Å³; the perfect host's O -1.33 e and 13.1 Å³; the perfect host's Zn +1.35 e and 9.8 Å³", "elastic_dipole_eV": {"HSE06": [-6.2, -9.3, -1.3, 0.5, 2.5, -0.3], "DD-r²SCAN": [-6.6, -9.5, -0.6, 0.5, 2.3, -0.3], "HSEsol": [-6.2, -9.3, -0.9, 0.6, 2.6, -0.2]}, "relaxation_volume_Å3": {"HSE06": -4.1, "DD-r²SCAN": -3.7, "HSEsol": -3.8}, "relaxation_volume_with_the_Fermi_level_at_the_conduction_band_Å3": {"HSE06": -0.4, "DD-r²SCAN": -0.1, "HSEsol": -0.2}, "slopes_of_the_formation_energy": {"meV_per_%_of_biaxial_strain": {"(0 0 1)": {"HSE06": 137, "DD-r²SCAN": 153, "HSEsol": 141}}, "meV_per_%_of_strain_under_uniaxial_stress": {"[1 0 0]": {"HSE06": 31, "DD-r²SCAN": 34, "HSEsol": 29}}}}, {"charge": 0, "net_spin_μB": 0, "structure_in_HSE06": {"point_group_within_0.1_Å": "m", "in_words": "One Li has 4 O at 1.94 to 2.10 Å, and lies on a site of Zn, which in the perfect crystal has 5 neighbours at a mean 2.06 Å. One Al has 4 O at 1.80 to 1.89 Å and 1 O at 2.10 Å, and lies on a site of Zn, which in the perfect crystal has 5 neighbours at a mean 2.06 Å.", "nearest_atoms_Å": ["Al 0.96 0.00 1.30", "Li -0.96 0.00 -1.32", "O 1.90 -1.53 1.16", "O 1.89 1.53 1.16", "O -0.86 0.00 1.16", "O 0.91 0.00 3.19", "O -0.87 0.00 -3.27", "O -1.96 -1.62 -0.83", "O -1.95 1.62 -0.83", "O 1.08 0.00 -0.80"]}, "Bader_charges_and_volumes_in_HSE06": "Li +0.90 e and 3.0 Å³; Al +2.57 e and 3.5 Å³", "elastic_dipole_eV": {"HSE06": [-8.9, -8.7, -9.1, 0.0, 1.2, 0.0], "DD-r²SCAN": [-9.4, -9.1, -9.2, 0.0, 1.2, 0.0], "r²SCAN": [-8.7, -8.4, -8.6, 0.0, 1.1, 0.0], "HSEsol": [-8.8, -8.6, -8.9, 0.0, 1.2, 0.0]}, "relaxation_volume_Å3": {"HSE06": -8.4, "DD-r²SCAN": -7.8, "r²SCAN": -7.9, "HSEsol": -7.6}, "slopes_of_the_formation_energy": {"meV_per_%_of_biaxial_strain": {"(0 0 1)": {"HSE06": 57, "DD-r²SCAN": 71, "r²SCAN": 64, "HSEsol": 64}}, "meV_per_%_of_strain_under_uniaxial_stress": {"[1 0 0]": {"HSE06": 23, "DD-r²SCAN": 27, "r²SCAN": 25, "HSEsol": 23}}}}], "levels": [{"transition": "(+1/0)", "above_the_valence_band_eV": {"HSE06": 0.27, "DD-r²SCAN": 0.85, "HSEsol": 0.12}, "growth_of_its_distance_from_the_valence_band_meV_per_GPa": {"HSE06": -27, "DD-r²SCAN": -26, "HSEsol": -23}, "growth_of_its_distance_from_the_conduction_band_meV_per_GPa": {"HSE06": 50, "DD-r²SCAN": 49, "HSEsol": 46}}], "agreement_of_the_methods": "Each of the defect's volumes and slopes has 3 to 4 methods. Of the 8 that aren't close to zero, they agree on every sign, and their range is a median 12% of the largest size. They agree on the order of the charges' volumes. A repeat with r²SCAN in VASP gave no value of the relaxation volume of the charge 0. Its run didn't finish.", "series_in_HSE06": {"hydrostatic_pressure": {"volume_change_%": [-1.5, 0.0, 1.5], "pressure_GPa": [2.68, 0.0, -2.45], "band_gap_eV": [3.092, 3.032, 2.974], "charge_+1": {"change_in_formation_energy_meV": [-72, 0, 61], "the_same_at_the_conduction_band_meV": [-12, 0, 3], "mean_distance_from_Li_to_its_4_nearest_O_Å": [1.956, 1.978, 2.0], "mean_distance_from_Al_to_its_4_nearest_O_Å": [1.828, 1.834, 1.839]}, "charge_0": {"change_in_formation_energy_meV": [-141, 0, 128], "mean_distance_from_Li_to_its_4_nearest_O_Å": [1.971, 1.993, 2.016], "mean_distance_from_Al_to_its_4_nearest_O_Å": [1.824, 1.831, 1.837]}, "(+1/0)_above_the_valence_band_eV": [0.203, 0.272, 0.339]}, "biaxial_strain_on_(0 0 1)": {"strain_%": [-2.0, -1.0, 0.0, 1.0, 2.0], "stress_GPa": [-5.47, -2.64, 0.0, 2.47, 4.77], "volume_change_per_unit_strain": 0.71, "band_gap_eV": [3.303, 3.166, 3.032, 2.904, 2.783], "rise_of_the_valence_top_beyond_its_mean_slope_meV": [0, 0, 0, -1, -5], "charge_+1": {"change_in_formation_energy_meV": [-286, -139, 0, 128, 241], "the_same_at_the_conduction_band_meV": [-15, -5, 0, 0, -8], "mean_distance_from_Li_to_its_4_nearest_O_Å": [1.942, 1.962, 1.978, 1.993, 2.008], "mean_distance_from_Al_to_its_4_nearest_O_Å": [1.804, 1.821, 1.834, 1.845, 1.854]}, "charge_0": {"change_in_formation_energy_meV": [-136, -62, 0, 52, 93], "mean_distance_from_Li_to_its_4_nearest_O_Å": [1.962, 1.979, 1.993, 2.007, 2.019], "mean_distance_from_Al_to_its_4_nearest_O_Å": [1.803, 1.818, 1.831, 1.842, 1.851]}, "(+1/0)_above_the_valence_band_eV": [0.422, 0.349, 0.272, 0.196, 0.124]}, "uniaxial_stress_along_[1 0 0]": {"strain_%": [-1.0, 0.0, 1.0], "stress_GPa": [-1.73, 0.0, 1.7], "volume_change_per_unit_strain": 0.24, "band_gap_eV": [3.063, 3.032, 3.002], "charge_+1": {"change_in_formation_energy_meV": [-31, 0, 29], "the_same_at_the_conduction_band_meV": [-1, 0, -2], "mean_distance_from_Li_to_its_4_nearest_O_Å": [1.97, 1.978, 1.985], "mean_distance_from_Al_to_its_4_nearest_O_Å": [1.829, 1.834, 1.839]}, "charge_0": {"change_in_formation_energy_meV": [-23, 0, 22], "mean_distance_from_Li_to_its_4_nearest_O_Å": [1.987, 1.993, 2.0], "mean_distance_from_Al_to_its_4_nearest_O_Å": [1.826, 1.831, 1.836]}, "(+1/0)_above_the_valence_band_eV": [0.28, 0.272, 0.266]}}, "run_times": ["HSE06 relaxation and search for lower states of the perfect supercell, in our DFT code (168 atoms): 39 s on one H100.", "HSE06 relaxation and search for lower states, in our DFT code, 2 runs (168 atoms): 35 to 62 s each on one H200.", "HSE06 relaxations and searches for lower states under strain of the perfect supercell, in our DFT code, 3 runs (168 atoms): 62 to 110 s each on one H200.", "HSE06 relaxations and searches for lower states under strain, in our DFT code, 2 runs (168 atoms): 233 to 290 s each on one H200.", "DD-r²SCAN relaxation and search for lower states of the perfect supercell, in our DFT code (168 atoms): 48 s on one H200.", "DD-r²SCAN relaxation and search for lower states, in our DFT code, 2 runs (168 atoms): 46 to 62 s each on one H200.", "r²SCAN relaxation and search for lower states of the perfect supercell, in our DFT code (168 atoms): 88 s on 16 vCPUs (AMD EPYC).", "r²SCAN relaxation and search for lower states, in our DFT code, 2 runs (168 atoms): 141 to 211 s each on 16 vCPUs (AMD EPYC, Intel Xeon).", "HSEsol relaxation and search for lower states of the perfect supercell, in our DFT code (168 atoms): 53 s on one H200.", "HSEsol relaxation and search for lower states, in our DFT code, 2 runs (168 atoms): 55 to 67 s each on one H200."]}